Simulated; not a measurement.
{"subject": "a clean grain boundary", "material": "MoP (WC type)", "boundary": "(30-35) twin boundary", "method": "Plane-wave PAW DFT in our DFT code, at 0 K, without vibrations or spin–orbit coupling. The cell is a periodic bicrystal of 104 atoms, with two equivalent boundaries about 14 Å apart. r²SCAN relaxed its atoms (to 0.01 eV/Å, from a shaken start in place of the program's test for saddles) and its third vector, with the other two held at r²SCAN's bulk lattice. The boundary's energy is the bicrystal's excess over the perfect crystal, on the same k-points in the plane. The work of separation is the energy to part one boundary into two faces in the same repeat, so it has no plastic work and no larger reconstruction. The faces are as the cut leaves them, and may keep part of the boundary. r²SCAN relaxed the faces on a coarser mesh, and their energy is on the bicrystal's. The values in PBEsol and RPBE are single points on r²SCAN's structures, scaled evenly to each method's own bulk volume. The bicrystal's mesh has 64 k-points, a Gaussian smearing of 0.15 eV is extrapolated to none, and the smooth cutoff's middle is 450 eV in r²SCAN, 450 eV in PBEsol and 450 eV in RPBE. The search for lower electronic states was on for these energies.", "search": "Potentials only proposed the structures. 4,409 trials, many with annealing, varied the grains' slide and the boundary's number of atoms, in repeats of up to 2 coincidence cells, at the crystal's own composition. Most ran on the learned potential NEP89, and the learned potential PET-MAD ranked the best. The first two searches, which were independent, ended on the same energy. r²SCAN relaxed 4 candidates, and this is the lowest that ended soundly, or the simplest within 0.003 J/m² plus 0.7% of it. The cut is the weakest that the potential found among 88 flat and wavy ones, with the two weakest compared in r²SCAN.", "lab_check": "Our energies of conducting compounds' boundaries have no lab check, as we found no usable measurement.", "our_tests": "These are of samples from all our crystals. Of 62 boundaries searched again, about three times as long and from other seeds, 4 fell by 3 to 5% in energy and no other by over 1%. In 30, grains 1.7 times as thick changed the energy by 1.3% on average (at most 6.5%), and the excess volume by 0.03 Å (10% of its mean). Relaxing 13 again, with no symmetry and the program's own tolerances and test for saddles, left 12 within 0.5%, while one grain of the other transformed. On six, VASP's r²SCAN was within 3% of our DFT code's in the work of separation, and in the energy within 4%, or 0.003 J/m² for a twin of 0.02.", "doubts": ["Its work of separation is an upper bound, as a larger repeat or a further search may find a weaker cut."], "geometry": {"relation": "The upper grain is the lower one turned by 180° about the boundary's normal.", "disorientation_deg": 89, "lower_grain's_directions": {"x": "[1-210]", "y": "[50-5-6]"}, "r²SCAN_lattice_constants_A": [3.235, 3.235, 3.181], "in_series": ["twins by 180° on planes through [1-210], at 69° (twice the plane's angle to (0001))"]}, "boundary_energy_J_m2": {"r²SCAN": 1.466, "PBEsol": 1.422, "RPBE": 1.291}, "work_of_separation_J_m2": {"r²SCAN": 3.48, "PBEsol": 3.91, "RPBE": 2.91}, "agreement": "The methods agree on the sign of the boundary's energy, and span 12% of r²SCAN's value. The methods agree on the sign of the work of separation, and span 29% of r²SCAN's value.", "r²SCAN_plain_faces": {"about": "r²SCAN relaxed the perfect crystal's slab, 14 Å thick or more and in its smallest repeat, at the flat cut on this plane that the potential found weakest. Where the grains' planes differ, it's the mean of their two slabs. The work to those faces is the work of that cleaving less the boundary's energy.", "work_of_cleaving_the_perfect_crystal_J_m2": 4.89, "work_of_separation_to_those_faces_J_m2": 3.43}, "r²SCAN_form": {"about": "A bond joins unlike atoms within 3.07 Å, so any between like atoms go uncounted. An atom is disturbed if its nearest shells, of twelve or more atoms, lie, as a root mean square, over a tenth of the shortest bond from their places in either grain. A hole's radius is the distance from its middle to the nearest nucleus. Counts are for one boundary.", "excess_volume_A3_per_A2": 0.17, "repeat_in_coincidence_cells": 1, "repeat's_area_A2": 54.8, "the_boundary's_plane_is": "no mirror or glide plane", "disturbed_atoms_per_nm2": 34.6, "net_bonds_missing_per_nm2": 9.1, "bonds_cut_in_separation_per_nm2": 18.2, "shortest_distances_A": {"bicrystal": {"Mo–Mo": 2.83, "Mo–P": 2.36, "P–P": 2.29}, "bulk": {"Mo–Mo": 3.18, "Mo–P": 2.45, "P–P": 3.18}}, "roomiest_hole's_radius_A": {"bicrystal": 2.15, "bulk": 2.03}}, "r²SCAN_sites": {"about": "The 12 most disturbed of the boundary's unlike sites, and then the bulk's.", "columns": ["element", "height_over_the_boundary_A", "in_each_repeat", "bonds", "shortest_bond_A", "mean_bond_A", "voronoi_volume_A3", "bader_charge_e"], "rows": [["P", -0.27, 1, 4, 2.39, 2.42, 15.6, -0.52], ["Mo", -0.32, 1, 5, 2.42, 2.46, 15.7, 0.7], ["P", -0.52, 1, 5, 2.38, 2.46, 15.2, -0.74], ["P", 1.76, 1, 5, 2.41, 2.47, 15.0, -0.68], ["Mo", 0.95, 1, 5, 2.39, 2.44, 15.0, 0.73], ["Mo", -1.0, 1, 5, 2.36, 2.45, 14.8, 0.74], ["Mo", -1.07, 1, 6, 2.46, 2.55, 15.9, 0.82], ["P", -0.81, 1, 7, 2.44, 2.52, 14.4, -0.98], ["Mo", 1.67, 1, 6, 2.41, 2.43, 14.5, 0.83], ["Mo", 0.62, 1, 5, 2.37, 2.39, 13.8, 0.66], ["P", 0.78, 1, 6, 2.37, 2.45, 14.2, -0.82], ["Mo", 2.42, 1, 5, 2.41, 2.46, 15.7, 0.74], ["Mo", "bulk", null, 6, 2.45, 2.45, 14.4, 0.81], ["P", "bulk", null, 6, 2.45, 2.45, 14.4, -0.81]]}, "r²SCAN_other_forms": [{"repeat_in_coincidence_cells": 1, "boundary_energy_J_m2": 1.553, "excess_volume_A3_per_A2": 0.34}, {"repeat_in_coincidence_cells": 1, "boundary_energy_J_m2": 1.594, "excess_volume_A3_per_A2": 0.4}], "r²SCAN_structure": {"about": "The relaxed bicrystal, in Cartesian Å. One boundary lies at z = 13.84, and the other at about 0.", "cell": [[3.235, 0.0, 0.0], [-1.618, 16.951, 0.0], [0.0, 0.0, 27.69]], "atoms": ["Mo 1.62 16.91 0.62", "P 1.62 14.55 0.78", "P 0.00 4.12 0.91", "Mo 0.00 6.51 0.95", "Mo 0.00 12.97 1.67", "P 0.00 10.48 1.76", "Mo 1.62 2.41 1.76", "P 0.00 16.87 2.39", "Mo 1.62 8.82 2.42", "P 1.62 6.37 2.73", "Mo 1.62 15.19 3.17", "P 1.62 12.78 3.44", "Mo 0.00 4.68 3.44", "P 0.00 2.27 3.69", "Mo 0.00 11.12 4.18", "P 0.00 8.71 4.34", "Mo 1.62 0.64 4.64", "P 0.00 15.10 4.97", "Mo 1.62 7.04 5.08", "P 1.62 4.58 5.29", "Mo 1.62 13.43 5.78", "P 1.62 11.00 6.03", "Mo 0.00 2.90 6.10", "P 0.00 0.47 6.46", "Mo 0.00 9.34 6.76", "P 0.00 6.92 6.94", "Mo 0.00 15.76 7.29", "P 0.00 13.31 7.61", "Mo 1.62 5.24 7.65", "P 1.62 2.78 7.93", "Mo 1.62 11.67 8.42", "P 1.62 9.25 8.65", "Mo 0.00 1.12 8.80", "P 1.62 15.63 9.12", "Mo 0.00 7.57 9.33", "P 0.00 5.13 9.47", "Mo 0.00 13.97 9.96", "Mo 1.62 3.45 10.23", "P 0.00 11.55 10.31", "P 1.62 0.99 10.61", "Mo 1.62 9.90 11.06", "P 1.62 7.48 11.15", "Mo 1.62 16.26 11.52", "P 1.62 13.85 11.81", "Mo 0.00 5.77 11.85", "P 0.00 3.41 12.04", "Mo 0.00 12.28 12.78", "Mo 1.62 1.77 12.84", "P 0.00 9.67 13.04", "P 0.00 15.67 13.33", "Mo 1.62 7.92 13.53", "P 1.62 5.42 13.58", "Mo 0.00 0.04 14.47", "P 0.00 2.41 14.63", "P 1.62 12.83 14.76", "Mo 1.62 10.44 14.80", "Mo 1.62 3.98 15.51", "Mo 0.00 14.54 15.61", "P 1.62 6.47 15.61", "P 1.62 0.08 16.24", "Mo 0.00 8.13 16.27", "P 0.00 10.58 16.57", "Mo 0.00 1.76 17.01", "P 0.00 4.17 17.29", "Mo 1.62 12.27 17.29", "P 1.62 14.68 17.53", "Mo 1.62 5.83 18.03", "P 1.62 8.25 18.19", "Mo 0.00 16.31 18.48", "P 1.62 1.85 18.81", "Mo 0.00 9.91 18.92", "P 0.00 12.37 19.13", "Mo 0.00 3.52 19.63", "P 0.00 5.95 19.88", "Mo 1.62 14.05 19.95", "P 1.62 16.48 20.31", "Mo 1.62 7.61 20.61", "P 1.62 10.03 20.78", "Mo 1.62 1.19 21.14", "P 1.62 3.64 21.46", "Mo 0.00 11.71 21.50", "P 0.00 14.17 21.77", "Mo 0.00 5.28 22.27", "P 0.00 7.70 22.49", "Mo 1.62 15.83 22.65", "P 0.00 1.32 22.97", "Mo 1.62 9.38 23.18", "P 1.62 11.82 23.32", "Mo 1.62 2.98 23.81", "Mo 0.00 13.50 24.08", "P 1.62 5.40 24.16", "P 0.00 15.96 24.45", "Mo 0.00 7.06 24.91", "P 0.00 9.47 24.99", "Mo 0.00 0.69 25.37", "P 0.00 3.10 25.65", "Mo 1.62 11.18 25.70", "P 1.62 13.54 25.89", "Mo 1.62 4.67 26.62", "Mo 0.00 15.19 26.69", "P 1.62 7.28 26.88", "P 1.62 1.28 27.17", "Mo 0.00 9.04 27.37", "P 0.00 11.53 27.42"]}, "notes_on_the_results": {"doubts": ["In r²SCAN the cleaved cell is spin-polarised."]}, "run_times": ["search for the boundary's low forms, on the learned potential NEP89 (in LAMMPS) and the learned potential PET-MAD, 4 runs: 662 to 1,496 s each on 16 vCPUs (AMD EPYC, Intel Xeon).", "r²SCAN relaxation of the bulk, in our DFT code (2 atoms): 25 s on 16 vCPUs (AMD EPYC).", "r²SCAN relaxation of one form of the boundary, with single points of it and of the perfect crystal, in our DFT code, 4 runs (104 atoms): 321 to 719 s each on 16 vCPUs (AMD EPYC, Intel Xeon).", "r²SCAN single points of the bicrystal and the perfect crystal, in our DFT code (104 atoms): 942 s on 32 vCPUs (Intel Xeon).", "search for the weakest cut, on the learned potential PET-MAD (104 atoms): 76 s on 16 vCPUs (Intel Xeon).", "r²SCAN relaxation and single point of the cleaved cell, in our DFT code, 3 runs (54 to 104 atoms): 108 to 403 s each on one H100.", "PBEsol relaxation of the bulk, in our DFT code (2 atoms): 21 s on 16 vCPUs (AMD EPYC).", "PBEsol single points of the bicrystal and the perfect crystal, in our DFT code (104 atoms): 28 s on one H100.", "PBEsol single point of the cleaved cell, in our DFT code (104 atoms): 48 s on one H100.", "RPBE relaxation of the bulk, in our DFT code (2 atoms): 25 s on 16 vCPUs (AMD EPYC).", "RPBE single points of the bicrystal and the perfect crystal, in our DFT code (104 atoms): 38 s on one H100.", "RPBE single point of the cleaved cell, in our DFT code (104 atoms): 56 s on one H100.", "r²SCAN single points of the bicrystal and the perfect crystal, in our DFT code, 2 runs (104 atoms): 60 to 69 s each on one H100.", "search for the perfect crystal's weakest flat cut, on the learned potential PET-MAD (54 atoms): 31 s on 8 vCPUs (AMD EPYC)."]}